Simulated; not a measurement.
{"material": "F-43m ScNiBi(110) on Fm-3m Mg₂Si(110)", "family": "junctions of semiconductors and insulators", "design": {"substrate": "Mg2Si", "film": "ScNiBi", "fit": 1}, "method": "One abrupt interface between two stoichiometric slabs in vacuum, at 0 K, with the film strained to the substrate. Indices are on the axes of each space group's standard setting. Each crystal was relaxed beforehand in r²SCAN+rVV10 in VASP. The learned potential PET-MAD ranked its faces and endings, and with D3 chose the arrangement, and but for magnetic metals and some other magnets set the film's thinning and inner displacements and each slab's far face, which DFT holds as they are. r²SCAN+rVV10 in our DFT code (PAW, 480 eV, dipole correction) relaxed up to 6 Å on each side of the interface, and the same atoms of each slab alone, for up to three pairs of endings. The values are those of the pair with the highest work of separation less the cost of its two cuts, which is the potential's less what the bare slabs gain in DFT. Band edges are those of the unstrained bulk crystals in HSE06, plus any spin–orbit shift from r²SCAN in VASP, lined up by the atoms' potentials in each slab's middle, and followed to the interface along any field there.", "check_against_measurements": {"summary": "The valence offsets were compared with published measurements on 103 pairs, whatever face was measured, and the conduction offsets on 40, many of them derived from measured gaps. They were 0.91 and 0.93 eV off (root mean square). Half of the valence offsets were within 0.38 eV, but 19 missed by over 1 eV, and the worst by 3.9 eV. Sorted afterwards, those with a face that is said to be made neutral by a partly filled plane, or with a warning of a field, did no better than predicting no change, and those with a gap of over 6 eV were about 1.2 eV off. The work and the dipole are unchecked. About a fifth of the library was added after this comparison: most of its magnets, ordered alloys and semimetals, every crystal of over 24 atoms, and those with Pr, Nd or a noble gas.", "properties": {"valence offset": {"bar": "missed, with a mean error in a change of 0.92 eV, against a bar of 0.35 and 1.76 for predicting no change", "least_change_taken_as_resolved": "0.95 eV"}, "conduction offset": {"bar": "missed, with a mean error in a change of 0.70 eV, against a bar of 0.35 and 1.42 for predicting no change", "least_change_taken_as_resolved": "0.95 eV"}}}, "known_limit": "Our DFT code often warns that a k-mesh, which is shifted off Γ, lacks the crystal's symmetry. For 107 bulk crystals with that warning, the HSE06 gaps were within 0.1 eV of VASP's. Its effect on the slabs is untested.", "warnings": ["Spin–orbit coupling may close or invert ScNiBi's gap, which these edges don't allow for, so they may be out by a few tenths of an eV.", "Nothing tests how far the two crystals would react in time, or whether this interface could be grown. Other faces, endings or oxygen contents can give very different values."], "caution": "Some of these results are doubtful; see the notes after them.", "substrate": {"formula": "Mg2Si", "space_group": "Fm-3m", "lattice_lengths_A": [6.322, 6.322, 6.322], "face": "(110)", "cells_in_the_ending": 1, "outer_planes_before_relaxing": "Mg₂Si, Mg₂Si at 2.2 Å", "on_the_relaxed_bare_face": "each element's outermost atom lies at a depth of 0.0 Å for Si and 0.1 Å for Mg", "hse06_gap_eV": 0.54, "r2scan_rvv10_gap_without_spin_orbit_coupling_eV": 0.4, "spin_orbit_coupling_included": false, "bare_ionisation_energy_eV": 4.21, "bare_electron_affinity_eV": 3.67}, "film": {"formula": "ScNiBi", "space_group": "F-43m", "lattice_lengths_A": [6.195, 6.195, 6.195], "face": "(110)", "cells_in_the_ending": 1, "outer_planes_before_relaxing": "ScNiBi, ScNiBi at 2.2 Å", "on_the_relaxed_bare_face": "each element's outermost atom lies at a depth of 0.0 Å for Bi, 0.3 Å for Sc and 0.4 Å for Ni", "note": "The lattice lengths are the unstrained crystal's, and the bare levels the strained film's.", "hse06_gap_eV": 0.2, "r2scan_rvv10_gap_without_spin_orbit_coupling_eV": 0.26, "spin_orbit_coupling_included": true, "bare_ionisation_energy_eV": 3.87, "bare_electron_affinity_eV": 3.66}, "fit": "1 cell of ScNiBi(110) on 1 of Mg₂Si(110), with [1-10] along [1-10], in 28.3 Å² and 63 atoms; the film is strained by +2.0% and +2.0% in the plane and −1.2% along its normal", "values": {"valence_offset_eV": 0.68, "conduction_offset_eV": 0.35, "work_of_separation_J_per_m2": 1.91, "shortest_distance_across_A": 2.41, "interface_dipole_eV": 0.34, "alignment": "a broken gap (type III), with the lower conduction edge in Mg₂Si and the higher valence edge in ScNiBi"}, "standard_errors": {"valence_offset_eV": 0.2, "conduction_offset_eV": 0.2, "interface_dipole_eV": 0.2}, "definitions": {"valence_offset_eV": "The film's valence edge less the substrate's.", "conduction_offset_eV": "The film's conduction edge less the substrate's.", "work_of_separation_J_per_m2": "The energy to part the interface into two relaxed slabs, with the film still strained.", "shortest_distance_across_A": "The shortest distance between an atom of the substrate and one of the film.", "interface_dipole_eV": "How far joining raises the film's levels against the substrate's, from where a common vacuum level puts them.", "standard_errors": "Rough allowances for tied endings, a field in a slab, charge in r²SCAN's bands or a semimetal's gap on the k-mesh. They aren't statistical, and leave out the method's own error."}, "search": ["the learned potential PET-MAD, with D3's dispersion, relaxed 32 placings, and has a work of separation of 2.07 J/m² for this one", "Mg₂Si ends, before relaxing and in one cell of its face, in Mg₂Si, Mg₂Si at 2.2 Å", "ScNiBi ends, before relaxing and in one cell of its face, in ScNiBi, ScNiBi at 2.2 Å"], "other_endings": [], "bonding": "shortest distance across 2.41 Å (Ni–Si, the film's atom first); contacts within 1.17 times their covalent radii and 0.7 Å of both atoms' shortest: Ni–Si 3.5 per nm² at 2.41 Å, Bi–Mg 7.1 per nm² at 2.89–2.94 Å, Sc–Mg 7.1 per nm² at 2.96–2.98 Å, Sc–Si 3.5 per nm² at 3.05 Å", "structure": {"cell_A": [[4.47, 0.0, 0.0], [0.0, 6.322, 0.0], [0.0, 0.0, 57.6]], "symbols": "Mg Mg Si Mg Mg Si Mg Mg Si Mg Mg Si Mg Mg Si Mg Mg Si Mg Mg Si Mg Mg Si Mg Mg Si Mg Mg Si Sc Ni Bi Sc Ni Bi Sc Ni Bi Sc Ni Bi Sc Ni Bi Sc Ni Bi Sc Ni Bi Sc Ni Bi Sc Ni Bi Sc Ni Bi Sc Ni Bi", "substrate_atoms": 30, "positions_from_the_learned_potential_A": [[4.47, 4.61, 6.85], [4.47, 1.7, 6.85], [2.23, 3.16, 6.73], [2.24, 1.61, 8.97], [2.24, 4.72, 8.97], [0.0, 0.0, 8.95], [0.0, 4.74, 11.22], [0.0, 1.58, 11.22], [2.24, 3.16, 11.22], [2.24, 1.58, 13.46], [2.24, 4.74, 13.46], [0.0, 0.0, 13.46], [0.0, 4.74, 15.69], [0.0, 1.58, 15.69], [2.24, 3.16, 15.69], [2.24, 1.58, 17.93], [2.24, 4.74, 17.93], [0.0, 0.0, 17.93], [0.0, 4.74, 20.16], [0.0, 1.58, 20.16], [2.24, 3.16, 20.16], [2.23, 1.57, 22.36], [2.23, 4.75, 22.37], [4.47, 6.32, 22.39], [4.46, 4.77, 24.63], [4.47, 1.56, 24.62], [2.23, 3.16, 24.56], [2.23, 1.62, 26.68], [2.21, 4.76, 26.7], [4.46, 0.01, 27.05], [2.3, 6.25, 50.55], [0.06, 4.7, 50.49], [2.3, 3.2, 50.87], [0.06, 3.22, 48.58], [2.3, 1.64, 48.54], [0.06, 0.09, 48.51], [2.3, 0.06, 46.36], [0.06, 4.79, 46.36], [2.3, 3.24, 46.38], [0.06, 3.22, 44.22], [2.3, 1.63, 44.22], [0.06, 0.08, 44.22], [2.3, 0.06, 42.06], [0.06, 4.8, 42.06], [2.3, 3.24, 42.06], [0.06, 3.22, 39.89], [2.3, 1.63, 39.89], [0.06, 0.08, 39.89], [2.3, 0.06, 37.73], [0.06, 4.8, 37.73], [2.3, 3.24, 37.73], [0.06, 3.22, 35.57], [2.3, 1.63, 35.56], [0.06, 0.08, 35.57], [2.3, 0.06, 33.42], [0.06, 4.79, 33.41], [2.3, 3.25, 33.42], [0.06, 3.25, 31.23], [2.3, 1.63, 31.31], [0.06, 0.07, 31.26], [2.3, 0.05, 29.2], [0.08, 4.9, 28.95], [2.3, 3.23, 29.14]], "relaxed_positions_A": [[4.47, 4.61, 6.85], [4.47, 1.7, 6.85], [2.23, 3.16, 6.73], [2.24, 1.61, 8.97], [2.24, 4.72, 8.97], [0.0, 0.0, 8.95], [0.0, 4.74, 11.22], [0.0, 1.58, 11.22], [2.24, 3.16, 11.22], [2.24, 1.58, 13.46], [2.24, 4.74, 13.46], [0.0, 0.0, 13.46], [0.0, 4.74, 15.69], [0.0, 1.58, 15.69], [2.24, 3.16, 15.69], [2.24, 1.58, 17.93], [2.24, 4.74, 17.93], [0.0, 0.0, 17.93], [0.0, 4.74, 20.16], [0.0, 1.58, 20.16], [2.24, 3.16, 20.16], [2.23, 1.57, 22.38], [2.23, 4.74, 22.38], [4.47, 6.32, 22.4], [4.46, 4.75, 24.67], [4.47, 1.54, 24.67], [2.23, 3.15, 24.59], [2.23, 1.62, 26.73], [2.21, 4.76, 26.74], [4.46, -0.01, 27.08], [2.31, 6.28, 50.61], [0.07, 4.73, 50.55], [2.31, 3.23, 50.92], [0.07, 3.25, 48.64], [2.31, 1.67, 48.6], [0.07, 0.12, 48.57], [2.31, 0.09, 46.42], [0.07, 4.82, 46.41], [2.3, 3.27, 46.43], [0.07, 3.25, 44.28], [2.31, 1.66, 44.28], [0.07, 0.11, 44.28], [2.31, 0.09, 42.11], [0.07, 4.82, 42.11], [2.31, 3.27, 42.11], [0.07, 3.25, 39.95], [2.31, 1.66, 39.95], [0.07, 0.11, 39.95], [2.31, 0.09, 37.79], [0.07, 4.82, 37.79], [2.31, 3.27, 37.79], [0.07, 3.25, 35.62], [2.31, 1.66, 35.62], [0.07, 0.11, 35.62], [2.31, 0.08, 33.47], [0.07, 4.83, 33.45], [2.31, 3.27, 33.47], [0.07, 3.28, 31.29], [2.31, 1.64, 31.36], [0.07, 0.12, 31.31], [2.31, 0.06, 29.24], [0.09, 4.93, 29.04], [2.31, 3.23, 29.19]], "largest_force_eV_per_A": 0.015}, "notes_on_the_results": {"warnings": ["In r²SCAN's narrower gaps the two crystals' bands overlap, so charge that passes between them may make the offsets too small."]}, "run_times": ["structure search with the learned potential PET-MAD and D3 (63 atoms): 81 s on 16 vCPUs (AMD EPYC).", "r²SCAN+rVV10 potentials and edges of a bulk crystal in our DFT code, 2 runs (3 atoms): 5 to 10 s each on 16 vCPUs (AMD EPYC).", "HSE06 band edges of a bulk crystal in our DFT code, 2 runs (3 atoms): 7 s each on 16 vCPUs (AMD EPYC).", "r²SCAN+rVV10 relaxation of a slab in our DFT code, 3 runs (30 to 63 atoms): 34 to 331 s each on 16 vCPUs (Intel Xeon).", "r²SCAN+rVV10 single point of a slab in our DFT code, 3 runs (30 to 63 atoms): 25 to 166 s each on 16 vCPUs (Intel Xeon)."]}